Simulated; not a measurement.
{"formula": "InPTe4", "space_group": "P-42c", "property": "orbital make-up of the electronic states", "method": {"name": "r²SCAN+rVV10, with Löwdin's projections of the states", "program": "our DFT code", "known_error": "In our tests on 61 crystals, our DFT code and VASP agreed within 0.05 eV on a centre and 1 point on a share nine times in ten, but another choice of orbitals often changes a share by 10 to 60% of itself, and typically moves a centre by 0.1 eV, or by 0.3 for an early metal's d and 0.7 for a metal's p."}, "notes": ["Our DFT code projects the states on free atoms' orbitals, made orthogonal by Löwdin's method, and our own script averages over energy, so counts and shares are approximate.", "A shell's centre is the mean energy of the middle 80% of its filled states, over all its element's atoms, and its marks are the means around their 10% and 90% points. Its count includes its share of the bonds, so a formally empty shell has one too.", "Energies are from the valence-band top, and states are counted down to −17 eV. A shell may have gaps between its marks, so its centre is a mean and needn't be a level. Weight in a distant band can pull a mark far out, and the centre too.", "The shares of the highest filled and the lowest empty state are means over any states that are degenerate with them. Those within 0.3 eV can differ, since a flatter band nearby can outweigh that state.", "The rest of the states lies in shells that aren't named, such as most elements' outer s, or in no orbital, as between the atoms.", "These states are calculated without spin–orbit coupling, which would split In 5p and Te 5p.", "The remaining notes are on the crystal's structure and ground state.", "Without spin–orbit coupling, a narrow gap in r²SCAN+rVV10 of a compound of Sb, Te, Hg or Tl can be too wide as well as too narrow."], "values": {"filled_shells": {"In 5s": {"electrons_per_atom": 1.1, "centre_eV": -5.71, "lower_mark_eV": -11.1, "upper_mark_eV": -3.0}, "In 5p": {"electrons_per_atom": 1.8, "centre_eV": -4.7, "lower_mark_eV": -11.8, "upper_mark_eV": -1.2}, "P 3p": {"electrons_per_atom": 3.3, "centre_eV": -4.84, "lower_mark_eV": -10.9, "upper_mark_eV": -1.9}, "Te 5s": {"electrons_per_atom": 1.8, "centre_eV": -10.4, "lower_mark_eV": -12.7, "upper_mark_eV": -5.7}, "Te 5p": {"electrons_per_atom": 4.2, "centre_eV": -2.05, "lower_mark_eV": -5.2, "upper_mark_eV": -0.4}}, "shares_within_0.3_eV_of_the_valence_band_top_percent": {"Te 5p": 93, "P 3p": 3, "In 5p": 2, "Te 5s": 1, "the rest": 2}, "shares_within_0.3_eV_of_the_conduction_band_bottom_percent": {"Te 5p": 77, "P 3p": 1, "In 5s": 1, "the rest": 21}, "shares_of_the_highest_filled_state_percent": {"Te 5p": 93, "In 5p": 2, "P 3p": 2, "the rest": 2}, "shares_of_the_lowest_empty_state_percent": {"Te 5p": 78, "the rest": 22}}, "structure": {"cell": {"a": 6.97, "c": 9.162}, "sites": [["In", "2a", 0, 0, 0.25], ["P", "2b", 0.5, 0, 0.25], ["Te", "8n", 0.1906, 0.2786, 0.5885]], "relaxed_in": "r²SCAN+rVV10", "starting_structure": "a guess, made by putting other elements into a structure that a learned potential had relaxed, and scaling its cell"}, "ground_state": {"method": "r²SCAN+rVV10", "program": "our DFT code", "energy_above_hull_meV_per_atom": 132, "magnetic_order": "none"}, "notes_on_the_results": {"notes": ["The remaining notes are on the crystal's structure and ground state.", "Another structure of this formula, one built by analogy with a form of InPS₄, in space group I-4, lies 15 meV per atom below the crystal."]}, "run_times": {"this_property": ["Our DFT code, r²SCAN+rVV10 single point with density of states (12 atoms, 100 k-points, 384-point k-mesh for the density of states): 51 s on 16 vCPUs (AMD EPYC)."]}}